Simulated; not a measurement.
{"material": "P2₁/c GeS₂(001) on Fm-3m NaH(100)", "family": "junctions of semiconductors and insulators", "design": {"substrate": "NaH", "film": "GeS2", "fit": 1}, "method": "One abrupt interface between two stoichiometric slabs in vacuum, at 0 K, with the film strained to the substrate. Indices are on the axes of each space group's standard setting. Each crystal was relaxed beforehand in r²SCAN+rVV10 in VASP. The learned potential PET-MAD ranked its faces and endings, and with D3 chose the arrangement, and but for magnetic metals and some other magnets set the film's thinning and inner displacements and each slab's far face, which DFT holds as they are. r²SCAN+rVV10 in our DFT code (PAW, 480 eV, dipole correction) relaxed up to 6 Å on each side of the interface, and the same atoms of each slab alone, for up to three pairs of endings. The values are those of the pair with the highest work of separation less the cost of its two cuts, which is the potential's less what the bare slabs gain in DFT. Band edges are those of the unstrained bulk crystals in HSE06, plus any spin–orbit shift from r²SCAN in VASP, lined up by the atoms' potentials in each slab's middle, and followed to the interface along any field there.", "check_against_measurements": {"summary": "The valence offsets were compared with published measurements on 103 pairs, whatever face was measured, and the conduction offsets on 40, many of them derived from measured gaps. They were 0.91 and 0.93 eV off (root mean square). Half of the valence offsets were within 0.38 eV, but 19 missed by over 1 eV, and the worst by 3.9 eV. Sorted afterwards, those with a face that is said to be made neutral by a partly filled plane, or with a warning of a field, did no better than predicting no change, and those with a gap of over 6 eV were about 1.2 eV off. The work and the dipole are unchecked. About a fifth of the library was added after this comparison: most of its magnets, ordered alloys and semimetals, every crystal of over 24 atoms, and those with Pr, Nd or a noble gas.", "properties": {"valence offset": {"bar": "missed, with a mean error in a change of 0.92 eV, against a bar of 0.35 and 1.76 for predicting no change", "least_change_taken_as_resolved": "0.95 eV"}, "conduction offset": {"bar": "missed, with a mean error in a change of 0.70 eV, against a bar of 0.35 and 1.42 for predicting no change", "least_change_taken_as_resolved": "0.95 eV"}}}, "known_limit": "Our DFT code often warns that a k-mesh, which is shifted off Γ, lacks the crystal's symmetry. For 107 bulk crystals with that warning, the HSE06 gaps were within 0.1 eV of VASP's. Its effect on the slabs is untested.", "warnings": ["Only those faces of GeS₂ that have small cells were tried, so it may have one of lower energy.", "Nothing tests how far the two crystals would react in time, or whether this interface could be grown. Other faces, endings or oxygen contents can give very different values."], "substrate": {"formula": "NaH", "space_group": "Fm-3m", "lattice_lengths_A": [4.759, 4.759, 4.759], "face": "(100)", "cells_in_the_ending": 1, "outer_planes_before_relaxing": "NaH, NaH at 2.4 Å", "on_the_relaxed_bare_face": "each element's outermost atom lies at a depth of 0.0 Å for H and 0.0 Å for Na", "hse06_gap_eV": 4.9, "r2scan_rvv10_gap_without_spin_orbit_coupling_eV": 4.4, "spin_orbit_coupling_included": false, "bare_ionisation_energy_eV": 5.01, "bare_electron_affinity_eV": 0.12}, "film": {"formula": "GeS2", "space_group": "P2_1/c", "lattice_lengths_A": [6.717, 16.117, 11.461], "face": "(001)", "cells_in_the_ending": 1, "outer_planes_before_relaxing": "S₅, S at 0.5 Å, Ge₄S₂ at 1.3 Å, Ge₄S₂ at 2.2 Å", "on_the_relaxed_bare_face": "each element's outermost atom lies at a depth of 0.0 Å for S and 1.4 Å for Ge", "note": "The lattice lengths are the unstrained crystal's, and the bare levels the strained film's.", "hse06_gap_eV": 3.46, "r2scan_rvv10_gap_without_spin_orbit_coupling_eV": 2.72, "spin_orbit_coupling_included": true, "bare_ionisation_energy_eV": 7.17, "bare_electron_affinity_eV": 3.71}, "fit": "1 cell of GeS₂(001) on 10 of NaH(100), with [100] along [011], in 113.2 Å² and 256 atoms; the film is strained by +4.4% and +0.2% in the plane and −0.9% along its normal", "values": {"valence_offset_eV": -1.96, "conduction_offset_eV": -3.4, "work_of_separation_J_per_m2": 0.2, "shortest_distance_across_A": 2.86, "interface_dipole_eV": 0.2, "alignment": "staggered (type II), with the lower conduction edge in GeS₂ and the higher valence edge in NaH"}, "standard_errors": {}, "definitions": {"valence_offset_eV": "The film's valence edge less the substrate's.", "conduction_offset_eV": "The film's conduction edge less the substrate's.", "work_of_separation_J_per_m2": "The energy to part the interface into two relaxed slabs, with the film still strained.", "shortest_distance_across_A": "The shortest distance between an atom of the substrate and one of the film.", "interface_dipole_eV": "How far joining raises the film's levels against the substrate's, from where a common vacuum level puts them."}, "search": ["the learned potential PET-MAD, with D3's dispersion, relaxed 32 placings, and has a work of separation of 0.50 J/m² for this one", "NaH ends, before relaxing and in one cell of its face, in NaH, NaH at 2.4 Å", "GeS₂ ends, before relaxing and in one cell of its face, in S₅, S at 0.5 Å, Ge₄S₂ at 1.3 Å, Ge₄S₂ at 2.2 Å"], "other_endings": [], "bonding": "shortest distance across 2.86 Å (S–Na, the film's atom first); contacts within 1.17 times their covalent radii and 0.7 Å of both atoms' shortest: S–Na 5.3 per nm² at 2.86–3.01 Å", "structure": {"cell_A": [[6.73, 0.0, 0.0], [0.0, 16.826, 0.0], [0.0, 0.0, 53.76]], "symbols": "Na H Na H Na H Na H Na H Na H Na H Na H Na H Na H Na H Na H Na H Na H Na H Na H Na H Na H Na H Na H Na H Na H Na H Na H Na H Na H Na H Na H Na H Na H Na H Na H Na H Na H Na H Na H Na H Na H Na H Na H Na H Na H Na H Na H Na H Na H Na H Na H Na H Na H Na H Na H Na H Na H Na H Na H Na H Na H Na H Na H Na H Na H Na H Na H Na H Na H Na H Na H Na H Na H Na H Na H Na H Na H Na H Na H Na H Na H Na H Na H S S S S S S S Ge S Ge Ge Ge Ge Ge Ge S Ge S S S S S S S S S S S S S S Ge S Ge Ge Ge Ge Ge Ge S Ge S S S S S S S S S S S S S S Ge S Ge Ge Ge Ge Ge Ge S Ge S S S S S S S S S S S S S S Ge S Ge Ge Ge Ge Ge Ge S Ge S S S S S S S", "substrate_atoms": 160, "positions_from_the_learned_potential_A": [[1.68, 1.68, 6.97], [6.73, 0.0, 6.94], [3.38, 3.37, 9.33], [1.69, 1.69, 9.34], [1.68, 1.68, 11.71], [-0.0, 3.37, 11.71], [0.0, 0.0, 14.09], [1.68, 1.68, 14.09], [1.68, 1.68, 16.47], [3.37, -0.0, 16.47], [0.0, 0.0, 18.85], [1.68, 1.68, 18.85], [1.71, 1.67, 21.28], [6.72, 0.02, 21.18], [6.7, 16.82, 23.6], [1.69, 1.71, 23.59], [1.68, 5.05, 6.97], [6.73, 3.37, 6.94], [3.38, 6.74, 9.33], [1.69, 5.05, 9.34], [1.68, 5.05, 11.71], [-0.0, 6.73, 11.71], [-0.0, 3.37, 14.09], [1.68, 5.05, 14.09], [1.68, 5.05, 16.47], [3.37, 3.37, 16.47], [-0.0, 3.37, 18.85], [1.68, 5.05, 18.85], [1.7, 5.01, 21.23], [0.01, 3.36, 21.17], [0.03, 3.38, 23.65], [1.71, 5.05, 23.51], [1.68, 8.41, 6.97], [6.73, 6.73, 6.94], [3.38, 10.1, 9.33], [1.69, 8.42, 9.34], [1.68, 8.41, 11.71], [-0.0, 10.1, 11.71], [-0.0, 6.73, 14.09], [1.68, 8.41, 14.09], [1.68, 8.41, 16.47], [3.37, 6.73, 16.47], [-0.0, 6.73, 18.85], [1.68, 8.41, 18.85], [1.69, 8.44, 21.22], [0.01, 6.73, 21.13], [0.01, 6.69, 23.5], [1.71, 8.41, 23.45], [1.68, 11.78, 6.97], [6.73, 10.1, 6.94], [3.38, 13.47, 9.33], [1.69, 11.78, 9.34], [1.68, 11.78, 11.71], [-0.0, 13.46, 11.71], [-0.0, 10.1, 14.09], [1.68, 11.78, 14.09], [1.68, 11.78, 16.47], [3.37, 10.1, 16.47], [-0.0, 10.1, 18.85], [1.68, 11.78, 18.85], [1.67, 11.78, 21.29], [0.01, 10.1, 21.17], [0.05, 10.05, 23.79], [1.66, 11.81, 23.59], [1.68, 15.14, 6.97], [6.73, 13.46, 6.94], [3.38, 0.01, 9.33], [1.69, 15.15, 9.34], [1.68, 15.14, 11.71], [-0.0, 0.0, 11.71], [-0.0, 13.46, 14.09], [1.68, 15.14, 14.09], [1.68, 15.14, 16.47], [3.37, 13.46, 16.47], [-0.0, 13.46, 18.85], [1.68, 15.14, 18.85], [1.68, 15.14, 21.28], [6.72, 13.47, 21.18], [6.7, 13.48, 23.86], [1.64, 15.17, 23.55], [5.05, 1.68, 6.97], [3.36, 0.0, 6.94], [0.01, 3.37, 9.33], [5.05, 1.69, 9.34], [5.05, 1.68, 11.71], [3.37, 3.37, 11.71], [3.37, -0.0, 14.09], [5.05, 1.68, 14.09], [5.05, 1.68, 16.47], [6.73, -0.0, 16.47], [3.37, -0.0, 18.85], [5.05, 1.68, 18.85], [5.02, 1.67, 21.29], [3.36, 16.83, 21.18], [3.33, 16.81, 23.87], [5.02, 1.68, 23.59], [5.05, 5.05, 6.97], [3.36, 3.37, 6.94], [0.01, 6.74, 9.33], [5.05, 5.05, 9.34], [5.05, 5.05, 11.71], [3.37, 6.73, 11.71], [3.37, 3.37, 14.09], [5.05, 5.05, 14.09], [5.05, 5.05, 16.47], [6.73, 3.37, 16.47], [3.37, 3.37, 18.85], [5.05, 5.05, 18.85], [5.05, 5.01, 21.21], [3.37, 3.36, 21.16], [3.4, 3.41, 23.82], [5.06, 5.06, 23.43], [5.05, 8.41, 6.97], [3.36, 6.73, 6.94], [0.01, 10.1, 9.33], [5.05, 8.42, 9.34], [5.05, 8.41, 11.71], [3.37, 10.1, 11.71], [3.37, 6.73, 14.09], [5.05, 8.41, 14.09], [5.05, 8.41, 16.47], [6.73, 6.73, 16.47], [3.37, 6.73, 18.85], [5.05, 8.41, 18.85], [5.07, 8.44, 21.23], [3.37, 6.74, 21.13], [3.38, 6.72, 23.49], [5.09, 8.42, 23.51], [5.05, 11.78, 6.97], [3.36, 10.1, 6.94], [0.01, 13.47, 9.33], [5.05, 11.78, 9.34], [5.05, 11.78, 11.71], [3.37, 13.46, 11.71], [3.37, 10.1, 14.09], [5.05, 11.78, 14.09], [5.05, 11.78, 16.47], [6.73, 10.1, 16.47], [3.37, 10.1, 18.85], [5.05, 11.78, 18.85], [5.07, 11.78, 21.3], [3.38, 10.11, 21.17], [3.4, 10.07, 23.73], [5.06, 11.77, 23.62], [5.05, 15.14, 6.97], [3.36, 13.46, 6.94], [0.01, 0.01, 9.33], [5.05, 15.15, 9.34], [5.05, 15.14, 11.71], [3.37, -0.0, 11.71], [3.37, 13.46, 14.09], [5.05, 15.14, 14.09], [5.05, 15.14, 16.47], [6.73, 13.46, 16.47], [3.37, 13.46, 18.85], [5.05, 15.14, 18.85], [5.04, 15.14, 21.27], [3.36, 13.46, 21.19], [3.35, 13.47, 23.64], [5.01, 15.14, 23.55], [5.14, 12.62, 46.81], [1.76, 12.62, 46.82], [3.0, 16.39, 46.63], [6.38, 9.02, 46.5], [2.14, 3.12, 46.31], [5.47, 5.5, 46.23], [5.49, 1.91, 45.49], [3.31, 1.42, 45.42], [2.12, 6.66, 45.37], [3.44, 12.36, 45.41], [6.67, 7.16, 45.29], [0.08, 12.96, 45.39], [2.12, 4.57, 44.62], [2.24, 15.58, 44.68], [5.47, 3.96, 44.62], [0.07, 15.05, 44.61], [5.62, 9.83, 44.55], [3.44, 10.33, 44.5], [3.43, 13.89, 43.79], [0.05, 11.54, 43.68], [2.53, 0.61, 43.48], [5.91, 7.98, 43.35], [0.43, 4.25, 43.22], [3.78, 4.21, 43.2], [4.93, 15.35, 41.0], [1.53, 15.36, 40.98], [2.86, 11.6, 40.9], [6.27, 2.06, 40.73], [2.15, 7.97, 40.66], [5.49, 5.66, 40.51], [5.42, 9.27, 39.79], [3.23, 9.72, 39.74], [2.07, 4.43, 39.66], [3.23, 15.63, 39.6], [6.61, 3.95, 39.57], [6.58, 14.97, 39.56], [2.1, 6.55, 38.95], [2.07, 12.36, 38.95], [5.45, 7.21, 38.91], [6.62, 12.84, 38.88], [5.46, 1.31, 38.78], [3.26, 0.86, 38.71], [3.19, 14.08, 38.0], [6.54, 16.38, 37.85], [2.42, 10.48, 37.78], [5.83, 3.18, 37.61], [0.43, 6.95, 37.53], [3.75, 6.93, 37.51], [4.85, 12.63, 35.33], [1.44, 12.61, 35.31], [2.77, 16.38, 35.22], [6.18, 9.08, 35.06], [2.06, 3.18, 34.99], [5.4, 5.48, 34.84], [5.34, 1.88, 34.13], [3.14, 1.42, 34.06], [1.98, 6.71, 33.97], [3.15, 12.34, 33.92], [6.52, 7.2, 33.89], [6.49, 13.01, 33.89], [2.02, 4.59, 33.27], [1.99, 15.61, 33.27], [5.36, 3.93, 33.24], [6.53, 15.13, 33.19], [5.37, 9.83, 33.1], [3.18, 10.28, 33.05], [3.11, 13.89, 32.32], [6.45, 11.59, 32.18], [2.34, 0.67, 32.11], [5.74, 7.96, 31.94], [0.34, 4.19, 31.85], [3.67, 4.21, 31.83], [4.99, 15.4, 29.49], [1.6, 15.24, 29.46], [2.56, 11.7, 29.52], [6.01, 2.15, 29.38], [1.84, 8.05, 29.41], [5.22, 5.75, 29.24], [5.15, 9.36, 28.59], [2.96, 9.76, 28.48], [1.81, 4.51, 28.26], [3.29, 15.56, 28.08], [6.35, 4.07, 28.29], [6.64, 15.05, 28.05], [1.82, 6.65, 27.68], [2.0, 12.4, 27.47], [5.2, 7.33, 27.69], [6.61, 13.03, 27.1], [5.38, 1.39, 27.38], [3.25, 0.74, 27.07], [3.37, 13.94, 26.54], [6.72, 16.65, 26.48], [2.25, 10.44, 26.43], [5.56, 3.34, 26.29], [0.16, 7.18, 26.28], [3.5, 7.05, 26.29]], "relaxed_positions_A": [[1.68, 1.68, 6.97], [6.73, 0.0, 6.94], [3.38, 3.37, 9.33], [1.69, 1.69, 9.34], [1.68, 1.68, 11.71], [0.0, 3.37, 11.71], [0.0, 0.0, 14.09], [1.68, 1.68, 14.09], [1.68, 1.68, 16.47], [3.37, 0.0, 16.47], [0.0, 0.0, 18.85], [1.68, 1.68, 18.85], [1.7, 1.67, 21.25], [6.71, 0.01, 21.23], [6.71, 16.8, 23.57], [1.68, 1.69, 23.62], [1.68, 5.05, 6.97], [6.73, 3.37, 6.94], [3.38, 6.74, 9.33], [1.69, 5.05, 9.34], [1.68, 5.05, 11.71], [0.0, 6.73, 11.71], [0.0, 3.37, 14.09], [1.68, 5.05, 14.09], [1.68, 5.05, 16.47], [3.37, 3.37, 16.47], [0.0, 3.37, 18.85], [1.68, 5.05, 18.85], [1.7, 5.03, 21.2], [0.01, 3.34, 21.22], [0.06, 3.38, 23.6], [1.71, 5.05, 23.58], [1.68, 8.41, 6.97], [6.73, 6.73, 6.94], [3.38, 10.1, 9.33], [1.69, 8.42, 9.34], [1.68, 8.41, 11.71], [0.0, 10.1, 11.71], [0.0, 6.73, 14.09], [1.68, 8.41, 14.09], [1.68, 8.41, 16.47], [3.37, 6.73, 16.47], [0.0, 6.73, 18.85], [1.68, 8.41, 18.85], [1.69, 8.43, 21.22], [0.01, 6.73, 21.18], [0.02, 6.69, 23.48], [1.71, 8.4, 23.54], [1.68, 11.78, 6.97], [6.73, 10.1, 6.94], [3.38, 13.47, 9.33], [1.69, 11.78, 9.34], [1.68, 11.78, 11.71], [0.0, 13.46, 11.71], [0.0, 10.1, 14.09], [1.68, 11.78, 14.09], [1.68, 11.78, 16.47], [3.37, 10.1, 16.47], [0.0, 10.1, 18.85], [1.68, 11.78, 18.85], [1.67, 11.78, 21.26], [0.01, 10.1, 21.25], [0.03, 10.06, 23.72], [1.68, 11.8, 23.78], [1.68, 15.14, 6.97], [6.73, 13.46, 6.94], [3.38, 0.01, 9.33], [1.69, 15.15, 9.34], [1.68, 15.14, 11.71], [0.0, 0.0, 11.71], [0.0, 13.46, 14.09], [1.68, 15.14, 14.09], [1.68, 15.14, 16.47], [3.37, 13.46, 16.47], [0.0, 13.46, 18.85], [1.68, 15.14, 18.85], [1.67, 15.14, 21.25], [6.73, 13.46, 21.26], [6.69, 13.48, 23.75], [1.64, 15.15, 23.61], [5.05, 1.68, 6.97], [3.36, 0.0, 6.94], [0.01, 3.37, 9.33], [5.05, 1.69, 9.34], [5.05, 1.68, 11.71], [3.37, 3.37, 11.71], [3.37, 0.0, 14.09], [5.05, 1.68, 14.09], [5.05, 1.68, 16.47], [6.73, 0.0, 16.47], [3.37, 0.0, 18.85], [5.05, 1.68, 18.85], [5.03, 1.68, 21.25], [3.36, 16.83, 21.25], [3.32, 16.82, 23.75], [5.04, 1.68, 23.78], [5.05, 5.05, 6.97], [3.36, 3.37, 6.94], [0.01, 6.74, 9.33], [5.05, 5.05, 9.34], [5.05, 5.05, 11.71], [3.37, 6.73, 11.71], [3.37, 3.37, 14.09], [5.05, 5.05, 14.09], [5.05, 5.05, 16.47], [6.73, 3.37, 16.47], [3.37, 3.37, 18.85], [5.05, 5.05, 18.85], [5.06, 5.02, 21.19], [3.37, 3.35, 21.23], [3.38, 3.39, 23.67], [5.07, 5.04, 23.49], [5.05, 8.41, 6.97], [3.36, 6.73, 6.94], [0.01, 10.1, 9.33], [5.05, 8.42, 9.34], [5.05, 8.41, 11.71], [3.37, 10.1, 11.71], [3.37, 6.73, 14.09], [5.05, 8.41, 14.09], [5.05, 8.41, 16.47], [6.73, 6.73, 16.47], [3.37, 6.73, 18.85], [5.05, 8.41, 18.85], [5.06, 8.43, 21.22], [3.38, 6.73, 21.18], [3.39, 6.7, 23.48], [5.08, 8.38, 23.63], [5.05, 11.78, 6.97], [3.36, 10.1, 6.94], [0.01, 13.47, 9.33], [5.05, 11.78, 9.34], [5.05, 11.78, 11.71], [3.37, 13.46, 11.71], [3.37, 10.1, 14.09], [5.05, 11.78, 14.09], [5.05, 11.78, 16.47], [6.73, 10.1, 16.47], [3.37, 10.1, 18.85], [5.05, 11.78, 18.85], [5.06, 11.78, 21.27], [3.37, 10.11, 21.25], [3.41, 10.07, 23.67], [5.05, 11.77, 23.66], [5.05, 15.14, 6.97], [3.36, 13.46, 6.94], [0.01, 0.01, 9.33], [5.05, 15.15, 9.34], [5.05, 15.14, 11.71], [3.37, 0.0, 11.71], [3.37, 13.46, 14.09], [5.05, 15.14, 14.09], [5.05, 15.14, 16.47], [6.73, 13.46, 16.47], [3.37, 13.46, 18.85], [5.05, 15.14, 18.85], [5.03, 15.14, 21.25], [3.35, 13.45, 21.24], [3.35, 13.48, 23.6], [5.0, 15.15, 23.61], [5.14, 12.6, 46.83], [1.76, 12.6, 46.83], [3.0, 16.37, 46.65], [6.38, 9.0, 46.51], [2.14, 3.09, 46.33], [5.47, 5.48, 46.24], [5.49, 1.89, 45.51], [3.31, 1.4, 45.44], [2.12, 6.64, 45.39], [3.44, 12.34, 45.42], [6.67, 7.14, 45.31], [0.08, 12.94, 45.41], [2.12, 4.55, 44.64], [2.24, 15.55, 44.7], [5.47, 3.94, 44.64], [0.07, 15.03, 44.63], [5.62, 9.81, 44.57], [3.44, 10.3, 44.51], [3.43, 13.87, 43.81], [0.05, 11.52, 43.69], [2.53, 0.59, 43.5], [5.91, 7.95, 43.36], [0.43, 4.23, 43.24], [3.78, 4.18, 43.21], [4.93, 15.33, 41.02], [1.53, 15.34, 41.0], [2.86, 11.58, 40.92], [6.27, 2.04, 40.75], [2.15, 7.95, 40.68], [5.49, 5.64, 40.53], [5.42, 9.25, 39.81], [3.23, 9.7, 39.76], [2.07, 4.41, 39.68], [3.23, 15.61, 39.61], [6.61, 3.93, 39.59], [6.58, 14.94, 39.58], [2.1, 6.53, 38.97], [2.07, 12.34, 38.96], [5.45, 7.19, 38.93], [6.62, 12.82, 38.89], [5.46, 1.29, 38.79], [3.26, 0.84, 38.73], [3.19, 14.06, 38.02], [6.54, 16.36, 37.86], [2.42, 10.46, 37.8], [5.83, 3.16, 37.63], [0.43, 6.92, 37.55], [3.75, 6.9, 37.53], [4.85, 12.61, 35.35], [1.44, 12.59, 35.32], [2.77, 16.35, 35.24], [6.18, 9.06, 35.08], [2.06, 3.16, 35.01], [5.4, 5.46, 34.86], [5.34, 1.85, 34.15], [3.14, 1.4, 34.08], [1.98, 6.69, 33.99], [3.15, 12.32, 33.94], [6.52, 7.17, 33.91], [6.49, 12.99, 33.91], [2.02, 4.57, 33.28], [1.99, 15.59, 33.28], [5.36, 3.91, 33.26], [6.53, 15.11, 33.21], [5.37, 9.81, 33.12], [3.18, 10.26, 33.07], [3.11, 13.87, 32.34], [6.45, 11.57, 32.19], [2.34, 0.65, 32.13], [5.74, 7.94, 31.96], [0.34, 4.17, 31.87], [3.67, 4.19, 31.85], [5.0, 15.42, 29.54], [1.62, 15.26, 29.52], [2.58, 11.7, 29.53], [6.02, 2.16, 29.38], [1.83, 8.07, 29.44], [5.17, 5.73, 29.24], [5.14, 9.35, 28.65], [2.95, 9.77, 28.47], [1.78, 4.55, 28.35], [3.3, 15.57, 28.12], [6.33, 4.08, 28.25], [6.65, 15.07, 28.1], [1.79, 6.68, 27.7], [2.02, 12.41, 27.48], [5.17, 7.33, 27.71], [6.62, 13.04, 27.17], [5.38, 1.4, 27.37], [3.25, 0.75, 27.14], [3.36, 13.97, 26.57], [6.71, 16.63, 26.51], [2.26, 10.46, 26.43], [5.57, 3.32, 26.26], [0.13, 7.17, 26.3], [3.46, 7.13, 26.3]], "largest_force_eV_per_A": 0.035}, "run_times": ["structure search with the learned potential PET-MAD and D3 (256 atoms): 512 s on 16 vCPUs (AMD EPYC).", "r²SCAN+rVV10 potentials and edges of a bulk crystal in our DFT code, 2 runs (2 to 48 atoms): 5 to 17 s each on 16 vCPUs (AMD EPYC).", "HSE06 band edges of a bulk crystal in our DFT code (2 atoms): 4 s on 16 vCPUs (AMD EPYC).", "HSE06 band edges of a bulk crystal in our DFT code (48 atoms): 70 s on 60 vCPUs (Intel Xeon).", "r²SCAN+rVV10 relaxation of a slab in our DFT code, 3 runs (96 to 256 atoms): 82 to 942 s each on 16 vCPUs (AMD EPYC).", "r²SCAN+rVV10 single point of a slab in our DFT code, 3 runs (96 to 256 atoms): 81 to 453 s each on 16 vCPUs (AMD EPYC, Intel Xeon)."]}